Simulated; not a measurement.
{"property": "nucleation of a metal on a surface: a small cluster, flat against heaped", "metal": "Mo", "atoms": 5, "substrate": "bare GaN(10-10)", "series": ["Mo clusters on bare GaN(10-10), by the number of atoms", "Clusters of 5 atoms on bare GaN(10-10), by the metal", "Clusters of 5 Mo atoms, by the substrate"], "slab": "The slab was cut from the bulk crystal, with 4 bilayers and a bare, relaxed back. The lowest 2 are held. Its cell has 96 atoms.", "method": "Plane-wave PAW DFT, with a dipole correction, a 2×2 k-mesh and 0.03 eV of Gaussian smearing, from which the energies are extrapolated to none. r²SCAN+rVV10 (cutoff 510 eV) chose the structures. PBEsol (510 eV) and rev-vdW-DF2 (510 eV) relaxed those again wherever they give a value, with no wider search. All are on r²SCAN+rVV10's lattice. In the DFT code each final energy had a search for lower electronic states with collinear spins, which doesn't try every magnetic order. There is no spin–orbit, zero-point or thermal term, and no vibrations were calculated. The free atom is in each method's lowest state, which needn't be the real atom's.", "search": "The learned potentials PET-MAD-S v1.6.0 and PET-OMat-S v1.0.0 (with D3) and a third one relaxed 470 random, grown and altered starts, and any that split or came within 4.3 Å of its periodic image was dropped. r²SCAN+rVV10 at 450 eV on a 1×1 k-mesh shifted off Γ began to relax 23 of their low structures, and went on with 7, of which 3 had the full settings. A potential also chose some of the relaxations' steps, but every structure here ends on DFT's own forces (at most 0.06 eV/Å, or 0.08 in the other relaxed methods).", "definitions": "A cluster is heaped if an atom sits on top of others, or stands over 1.2 Å above one and clearly further from the slab, so an upright one counts. Any other is called flat, and can be tilted, puckered or even three-dimensional. Either may be a saddle. One under which a bond of the slab has parted counts apart, as reacted. Reactions, alloying and defects weren't searched for. But for their difference, the energies are of the lower of flat and heaped, and a positive binding is a gain.", "known_errors": "This method missed our own marks against measurements. In r²SCAN+rVV10, dimers' binding on metals had a median error of 47% (0.09 eV; always guessing the measured median gives 34%), too strong in 6 of 14, with the right sign in 10 of 11 changes over 0.1 eV. Lone atoms' binding, nearly all on metals, had a median error of 26% (0.53 eV; always guessing the measured median gives 15%), too strong in 21 of 26, with the right sign in 48 of 62 changes over 0.1 eV. Whether the flat cluster of six is the lower gave the observed wetting in 50 of 59 pairs, and wrongly said 'wets' in 9 and 'does not wet' in 0, while guessing that metals alone are wetted gets 50. No nitride, silica or passivated face was among these. A search of twice the effort from another seed, on 25 random pairs of this sort, ended over 0.1 eV lower for 8 of 129 structures and as much higher for 1 (by at most 1.2 eV, or 11% of that one's binding against free atoms). It found 6 forms that the first hadn't, and missed 3. With a denser mesh (and a metal one layer thicker) or a wider sheet, the binding per atom of 12 clusters of four against free atoms moved by at most 0.09 eV (2%). Heaped less flat moved by at most 0.11 eV (10% of its mean size), but for one case whose new search missed the lowest heap, by 2.0 eV.", "doubts": ["Some of these results are doubtful; see the notes after them."], "energies_eV": {"heaped less flat, for the whole cluster (positive if flat is lower)": {"r²SCAN+rVV10": 0.89, "PBEsol": 0.65, "rev-vdW-DF2": 0.68}, "binding per atom, against lone adatoms": {"r²SCAN+rVV10": 1.36, "PBEsol": 1.66, "rev-vdW-DF2": 1.5}, "binding of the last atom, against a lone adatom": {"r²SCAN+rVV10": 1.97, "PBEsol": 2.25, "rev-vdW-DF2": 2.18}, "energy per atom over the bulk metal": {"r²SCAN+rVV10": 2.01, "PBEsol": 2.12, "rev-vdW-DF2": 1.92}, "binding per atom, against free atoms": {"r²SCAN+rVV10": 3.97, "PBEsol": 5.0, "rev-vdW-DF2": 4.83}, "binding against two clusters, of 3 and 2 atoms": {"r²SCAN+rVV10": 1.9, "PBEsol": 1.98, "rev-vdW-DF2": 1.87}}, "agreement_on_the_sign": {"heaped less flat, for the whole cluster (positive if flat is lower)": "all 3 methods agree", "binding per atom, against lone adatoms": "all 3 methods agree"}, "structures_in_r²SCAN+rVV10": {"surface_cell_ang": [[10.85, 0.0], [-4.94, 9.09]], "flat": {"shape": "planar", "raised_atoms": 0, "distances_between_neighbours_ang": [2.19, 2.28, 2.42, 2.58, 2.9, 2.94], "each_atom's_nearest_in_the_slab_ang": ["N 2.08", "Ga 2.71, Ga 2.75", "N 1.97", "N 2.01", "N 1.99"], "heights_over_the_clean_slab's_highest_atom_but_H_ang": [1.84, 2.36, 1.68, 1.83, 1.7], "largest_move_of_a_slab_atom_but_H_ang": 0.62, "bader_charge_e": 1.94, "atoms'_Hirshfeld_moments_muB": [-1.1, 1.4, 0.9, 1.5, -0.8], "moment_of_the_cell_muB": 2.0, "highest_filled_and_lowest_empty_level_on_the_mesh_from_the_vacuum_eV": [-4.09, -3.59], "binding_within_the_cluster_lifted_off_and_frozen_eV": 7.83, "binding_of_that_frozen_cluster_to_the_slab_eV": 12.04, "distance_to_its_periodic_image_ang": 5.5, "atoms_from_its_middle_ang": ["Mo 2.05 -1.47 -0.04", "Mo 0.08 -0.17 0.48", "Mo -0.17 2.69 -0.20", "Mo 0.13 -2.70 -0.05", "Mo -2.09 1.64 -0.18"], "nearest_slab_atoms_ang": ["N 0.50 2.34 -2.02", "N -2.21 0.86 -2.00", "N 0.26 -3.72 -1.78", "N 2.97 -2.21 -1.75", "Ga -1.24 -0.86 -1.79", "Ga 1.43 0.62 -1.79", "Ga -3.68 3.56 -1.61", "Ga -0.99 5.07 -1.62", "Ga -1.20 2.22 -2.94", "Ga 1.33 -2.41 -2.79", "Ga 1.66 3.74 -2.74", "Ga -1.48 -3.92 -2.68", "Ga -4.01 0.65 -2.73", "N 0.39 -0.68 -2.87", "Ga 4.10 -0.88 -2.66"]}, "heaped": {"shape": "three-dimensional", "raised_atoms": 1, "distances_between_neighbours_ang": [2.11, 2.25, 2.33, 2.4, 2.68, 2.86, 2.98, 3.0], "each_atom's_nearest_in_the_slab_ang": ["N 2.22", "N 2.22", "N 2.23", "N 2.14", "Ga 4.08"], "heights_over_the_clean_slab's_highest_atom_but_H_ang": [2.12, 1.76, 1.83, 2.03, 3.63], "largest_move_of_a_slab_atom_but_H_ang": 0.47, "bader_charge_e": 1.54, "atoms'_Hirshfeld_moments_muB": [0.9, 0.2, 0.6, -0.8, -0.1], "moment_of_the_cell_muB": 0.0, "highest_filled_and_lowest_empty_level_on_the_mesh_from_the_vacuum_eV": [-3.89, -3.72], "binding_within_the_cluster_lifted_off_and_frozen_eV": 9.74, "binding_of_that_frozen_cluster_to_the_slab_eV": 9.23, "distance_to_its_periodic_image_ang": 7.4, "atoms_from_its_middle_ang": ["Mo -1.58 0.94 -0.15", "Mo -0.37 -1.76 -0.51", "Mo 1.63 -0.57 -0.44", "Mo 0.27 1.95 -0.25", "Mo 0.05 -0.57 1.36"], "nearest_slab_atoms_ang": ["N 0.27 2.78 -2.22", "N -0.07 -3.19 -2.17", "N -2.49 1.34 -2.14", "N 2.67 -1.62 -2.11", "Ga 1.17 1.06 -2.46", "Ga -1.57 -0.37 -2.38", "Ga 1.05 -1.88 -3.16", "N 0.08 -0.21 -3.39", "Ga -1.44 2.64 -3.09", "Ga -1.80 -3.43 -3.09"]}}, "lone_adatom": {"binding_against_the_free_atom_eV": {"r²SCAN+rVV10": 2.61, "PBEsol": 3.34, "rev-vdW-DF2": 3.34}, "in_r²SCAN+rVV10": {"each_atom's_nearest_in_the_slab_ang": ["N 2.05, N 2.05"], "heights_over_the_clean_slab's_highest_atom_but_H_ang": [1.39], "largest_move_of_a_slab_atom_but_H_ang": 0.42, "bader_charge_e": 0.85, "atoms'_Hirshfeld_moments_muB": [2.4], "moment_of_the_cell_muB": 2.0, "highest_filled_and_lowest_empty_level_on_the_mesh_from_the_vacuum_eV": [-4.37, -3.6]}}, "free_atom's_unpaired_electrons": {"r²SCAN+rVV10": 6.0, "PBEsol": 6.0, "rev-vdW-DF2": 6.0, "HSE06+D3(BJ)": 6.0}, "bulk_metal_cohesive_energy_eV": {"r²SCAN+rVV10": 5.99, "PBEsol": 7.12, "rev-vdW-DF2": 6.76}, "clean_slab_in_r²SCAN+rVV10": {"band_edges_from_the_vacuum_on_a_2x2_mesh_through_Gamma_eV": [-5.87, -3.91]}, "other_runs": "Those of the lone adatom, the clean slab and the other references are in this pair's record of two atoms, and each smaller cluster's in its own.", "notes_on_the_results": {"doubts": ["The lone adatom is only metastable. A separate search found one that stretches or opens a bond of the surface, and is more strongly bound by 0.89 eV in r²SCAN+rVV10 (25% of its binding).", "With 3 and 4 Mo a reacted structure lies lower in r²SCAN+rVV10, so the intact ones that the energies use are only metastable.", "The program questioned the state or energy of the heaped cluster of 4 in HSE06+D3(BJ) (dispersion_reference_change)."]}, "run_times": ["relaxations with a learned potential, and not DFT, 5 runs (101 atoms): 1 to 47 s each on one shared H100.", "search for a cluster's structures on the learned potential PET-MAD-S v1.6.0 (101 atoms): 1,140 s on 8 vCPUs (AMD EPYC).", "search for a cluster's structures on the learned potential PET-OMat-S v1.0.0 (101 atoms): 659 s on 8 vCPUs (AMD EPYC).", "r²SCAN+rVV10 points of a first look at a cluster, in the DFT code, 11 runs (101 atoms): 318 to 753 s each on 8 vCPUs (AMD EPYC).", "r²SCAN+rVV10 points of a first look at a cluster (first steps chosen on PET-MAD-S v1.6.0, corrected to them), in the DFT code, 5 runs (101 atoms): 293 to 500 s each on 8 vCPUs (AMD EPYC).", "r²SCAN+rVV10 points of a first look at a cluster (first steps chosen on PET-OMat-S v1.0.0, corrected to them), in the DFT code, 7 runs (101 atoms): 282 to 687 s each on 8 vCPUs (AMD EPYC).", "r²SCAN+rVV10 points that relax a cluster (first steps chosen on PET-MAD-S v1.6.0, corrected to them), in the DFT code, 3 runs (101 atoms): 317 to 667 s each on 8 vCPUs (AMD EPYC).", "r²SCAN+rVV10 points that relax a cluster (first steps chosen on PET-OMat-S v1.0.0, corrected to them), in the DFT code, 2 runs (101 atoms): 155 to 1,554 s each on 8 vCPUs (AMD EPYC).", "r²SCAN+rVV10 points that relax a cluster, in the DFT code, 2 runs (101 atoms): 209 to 621 s each on 8 vCPUs (AMD EPYC).", "r²SCAN+rVV10 points that relax a cluster, with the search for lower states (first steps chosen on PET-MAD-S v1.6.0, corrected to them), in the DFT code, 2 runs (101 atoms): 1,229 to 2,221 s each on 16 vCPUs (AMD EPYC).", "r²SCAN+rVV10 points that relax a cluster, with the search for lower states, in the DFT code (101 atoms): 833 s on 16 vCPUs (AMD EPYC).", "PBEsol points that relax a cluster, with the search for lower states (first steps chosen on PET-MAD-S v1.6.0, corrected to them), in the DFT code (101 atoms): 649 s on 16 vCPUs (AMD EPYC).", "rev-vdW-DF2 points that relax a cluster, with the search for lower states (first steps chosen on PET-MAD-S v1.6.0, corrected to them), in the DFT code (101 atoms): 601 s on 16 vCPUs (AMD EPYC).", "r²SCAN+rVV10 single points of a cluster lifted off its slab, with the search for lower states, in the DFT code, 2 runs (5 atoms): 490 to 627 s each on 8 vCPUs (AMD EPYC).", "PBEsol points that relax a cluster, with the search for lower states, in the DFT code (101 atoms): 523 s on 16 vCPUs (AMD EPYC).", "rev-vdW-DF2 points that relax a cluster, with the search for lower states, in the DFT code (101 atoms): 865 s on 16 vCPUs (AMD EPYC)."]}